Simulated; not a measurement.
{"series": "Single impacts of Ar on α-quartz SiO₂(0001) with 9.7 geminal silanols per nm², after 6.3 exchanges per nm² of OH for F, along the normal, aimed at a point 0.1 Å from the highest Si atom", "what_changes": "the impact's energy", "about": "These values are gathered from the members' own records, and the series may have further members that aren't given here. A pair of members is compared in the methods that have both. The methods disagree on it if two put it in opposite orders, each by more than any stated margin, and it's otherwise too close to tell if one is within that margin. Signs are counted likewise. A percentage is null where the mean size is within the margin. Agreement between methods doesn't show that they're right.", "quantities": [{"quantity": "the share of its energy that the projectile takes away, in %", "methods_and_checks": ["Each value is from one trajectory of a neutral atom into a slab at rest, by Born–Oppenheimer dynamics in VASP in the functional that is named. It hasn't been checked against measurements. The periodic cells are small, which can change what leaves and the damage. Such cells were tested against much larger ones with Ar, on a learned potential. Where either cell lost an atom off its top, both lost as many in about 70%. The counts of broken bonds differed by 28% of their mean. Bonds are judged by distance."], "members": [{"member": "25 eV", "note": "In r²SCAN: The Ar is reflected, and keeps 1.14 eV (4.6% of its energy). Nothing else leaves within 542 fs. No bond is left broken or new. Its own record lists a doubt.", "r²SCAN": 4.6}, {"member": "50 eV", "note": "In r²SCAN: The Ar is reflected, and keeps 1.28 eV (2.6% of its energy). Nothing else leaves within 312 fs. Once relaxed, atoms of the slab that have moved by over 1 Å: 3 Si, 5 O, 2 F and 5 H (the deepest began 2.9 Å beneath the host's top). The furthest move is 3.58 Å. Bonds between its remaining atoms that are broken: 2 Si–O and 1 Si–F. New ones: 3 Si–O and 1 Si–F (1.61 to 1.88 Å).", "r²SCAN": 2.6}]}, {"quantity": "the projectile's greatest depth beneath the host's highest atom, in Å", "methods_and_checks": ["Each value is from one trajectory of a neutral atom into a slab at rest, by Born–Oppenheimer dynamics in VASP in the functional that is named. It hasn't been checked against measurements."], "members": [{"member": "25 eV", "note": "Its own record lists a doubt.", "r²SCAN": -0.33}, {"member": "50 eV", "r²SCAN": -0.03}]}, {"quantity": "the greatest kinetic energy of any of the slab's atoms, in eV", "methods_and_checks": ["Each value is from one trajectory of a neutral atom into a slab at rest, by Born–Oppenheimer dynamics in VASP in the functional that is named. It hasn't been checked against measurements."], "members": [{"member": "25 eV", "note": "Its own record lists a doubt.", "r²SCAN": 8.0}, {"member": "50 eV", "r²SCAN": 13.15}]}, {"quantity": "the potential energy at the step with the greatest force on the projectile, in eV", "methods_and_checks": ["Single points in VASP on structures from one r²SCAN trajectory for each member, counted from the slab at rest and the projectile far away. All the methods share those structures, and what an impact leaves is partly chance, so their agreement doesn't make a jump between members a trend. No such energy has been checked against a measurement."], "members": [{"member": "25 eV", "note": "Its own record lists a doubt.", "r²SCAN": 8.91, "r²SCAN+rVV10": 8.75, "PBEsol": 8.45, "RPBE": 9.47}, {"member": "50 eV", "r²SCAN": 18.68, "r²SCAN+rVV10": 18.52, "PBEsol": 17.98, "RPBE": 19.3}], "agreement": {"margin": 0.2, "all methods": {"on_each_member's_sign": {"agree": 2, "disagree": 0}, "on_each_pair's_order": {"agree": 1, "disagree": 0}}, "r²SCAN+rVV10 against r²SCAN": {"on_each_member's_sign": {"agree": 2, "disagree": 0}, "on_each_pair's_order": {"agree": 1, "disagree": 0}, "mean_difference": -0.16, "mean_absolute_difference_as_percent_of_the_mean_size": 1.2, "mean_absolute_difference_in_changes_between_members_as_percent_of_their_mean_size": 0.0}, "PBEsol against r²SCAN": {"on_each_member's_sign": {"agree": 2, "disagree": 0}, "on_each_pair's_order": {"agree": 1, "disagree": 0}, "mean_difference": -0.58, "mean_absolute_difference_as_percent_of_the_mean_size": 4.2, "mean_absolute_difference_in_changes_between_members_as_percent_of_their_mean_size": 2.5}, "RPBE against r²SCAN": {"on_each_member's_sign": {"agree": 2, "disagree": 0}, "on_each_pair's_order": {"agree": 1, "disagree": 0}, "mean_difference": 0.59, "mean_absolute_difference_as_percent_of_the_mean_size": 4.3, "mean_absolute_difference_in_changes_between_members_as_percent_of_their_mean_size": 0.6}}}]}